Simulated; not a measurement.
{"formula": "Mn3C2", "space_group": "Pnma", "property": "magnetic ground state among collinear orders", "method": {"name": "r²SCAN", "program": "dft", "known_error": "On metals of V to Ni other than oxides and halides in our tests, it told rightly whether a magnet has a net moment or is an antiferromagnet in 82 of 96, made strong magnets' net moments 14% too large on average, and gave moments to 13 of 22 that have no magnetic order. Its competing phases and elements may have used any of our builds. Put on one zero, their energies agreed within 0.13 meV per atom in nine of ten, but about one magnetic run in fifty ended in another state."}, "notes": ["The moments are spins alone, and a site's is that within a sphere whose radius is about 0.4 of its atom's shortest bond.", "A label such as Mn1 counts that element's sites, in the structure's order.", "Plain r²SCAN's moments in the antiferromagnetic metals that we tested were about right where the measured ones are large, but 1 to 2 μB too high where those are about 2 μB or less. Plain r²SCAN also gives moments, small or large, to many metals that have no magnetic order."], "caution": "Some of these results are doubtful; see the notes after them.", "structure": {"cell": {"a": 5.724, "b": 2.84, "c": 11.264}, "sites": [["Mn", "4c", 0.0379, 0.25, 0.0979], ["Mn", "4c", 0.1656, 0.25, 0.7286], ["Mn", "4c", 0.3648, 0.25, 0.9281], ["C", "4c", 0.0993, 0.25, 0.2856], ["C", "4c", 0.2337, 0.25, 0.5445]], "relaxed_in": "r²SCAN", "starting_structure": "a guess, made by putting other elements into another crystal's structure, and relaxing or resizing it with learned potentials"}, "values": {"magnetic_order": "antiferromagnetic", "kind_of_order_is_decided_in_this_method": false, "net_moment_μB_per_formula_unit": 0.0, "site_moments_μB": {"Mn1": [2.71, -2.71, 2.65, -2.65], "Mn2": [2.24, -2.24, 2.19, -2.19], "Mn3": [2.4, -2.4, 2.11, -2.11], "C1": [0.18, -0.18, 0.0], "C2": [0.16, -0.16, 0.11, -0.11]}, "list_of_orders": [{"order": "the ground state's order (spins opposed in half of the Mn2–Mn3 pairs at 2.39 Å, all of the Mn3–Mn3 pairs at 2.55 Å, half of the Mn1–Mn2 pairs at 2.65 Å, none of the Mn2–Mn2 pairs at 2.86 Å, all at 5.55 Å and none at 5.59 Å)", "energy_meV_per_magnetic_atom": -21}, {"order": "spins opposed in none of the Mn2–Mn3 pairs at 2.39 Å, all of the Mn3–Mn3 pairs at 2.55 Å, all of the Mn1–Mn2 pairs at 2.65 Å, all of the Mn2–Mn2 pairs at 2.86 Å, all at 5.55 Å and none at 5.59 Å", "energy_meV_per_magnetic_atom": -19.9}, {"order": "spins opposed in half of the Mn2–Mn3 pairs at 2.39 Å, all of the Mn3–Mn3 pairs at 2.55 Å, half of the Mn1–Mn2 pairs at 2.65 Å, none of the Mn2–Mn2 pairs at 2.86 Å, none at 5.55 Å and none at 5.59 Å", "energy_meV_per_magnetic_atom": -18.4}, {"order": "spins opposed in all of the Mn2–Mn3 pairs at 2.39 Å, all of the Mn3–Mn3 pairs at 2.55 Å, all of the Mn1–Mn2 pairs at 2.65 Å, none of the Mn2–Mn2 pairs at 2.86 Å, all at 5.55 Å and none at 5.59 Å", "energy_meV_per_magnetic_atom": -7.1}, {"order": "parallel spins", "energy_meV_per_magnetic_atom": 0}]}, "ground_state": {"method": "r²SCAN", "program": "dft", "energy_above_hull_meV_per_atom": 86}, "notes_on_the_results": {"notes": ["By their coarse meshes of k-points, the list's energies can be several meV off.", "The magnetic order is undecided, since the lowest states are too close to rank with confidence. One of them has a net moment of 2.1 μB per formula unit, and the values are for another. Spins are opposed in half of the Mn2–Mn3 pairs at 2.47 Å and in half at 2.52 Å.", "This is the lowest state found from 74 collinear starts. The list's distances and energies, per Mn, are from rougher runs with fewer k-points, on the structure relaxed from parallel spins. With the two compared states relaxed and with the full k-points, this state lies 56 meV per Mn below parallel spins. The list leaves out further states, from −3.4 up.", "By our own fit to the orders' energies, the couplings compete. So a non-collinear order, which this search leaves out, may be lower.", "In its magnetic order, a distortion strains the crystal by up to 0.5% and shifts atoms by up to 0.02 Å, which is averaged out in the structure that is given."]}}